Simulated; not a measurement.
{"formula": "Zr4RuRh3", "space_group": "P4/mmm", "property": "plasma frequency and Fermi velocity", "method": {"name": "r²SCAN", "program": "The DFT code and BoltzTraP2 26.3.1", "known_error": "In our tests on 28 metals, its plasma frequencies missed the measured ones by 13% in the median and were mostly too high, most of all in the magnets Fe and FeSn, at 1.7 and 2.6 times the measured."}, "notes": ["BoltzTraP2 interpolated the bands from 900 irreducible k-points. The sums over the Fermi surface are at 300 K, without spin–orbit coupling. The plasma frequency is Drude's, unscreened. All electrons are taken to have one mean free path λ, which isn't calculated. Correlations that make electrons heavier are left out."], "values": {"plasma_frequency_eV": 5.63, "rms_fermi_velocity_1e5_m_per_s": 5.11, "resistivity_times_mean_free_path_1e-16_ohm_m2": 8.33, "lowest_plasma_frequency_eV": 5.57, "highest_plasma_frequency_eV": 5.73, "resistivity_times_mean_free_path_along_best_axis_1e-16_ohm_m2": 8.29, "resistivity_times_mean_free_path_along_worst_axis_1e-16_ohm_m2": 8.34}, "structure": {"cell": {"a": 3.274, "c": 13.103}, "sites": [["Zr", "2g", 0, 0, 0.1242], ["Zr", "2g", 0, 0, 0.375], ["Ru", "1c", 0.5, 0.5, 0], ["Rh", "1d", 0.5, 0.5, 0.5], ["Rh", "2h", 0.5, 0.5, 0.2489]], "relaxed_in": "r²SCAN", "starting_structure": "a guess, made by putting other elements into a known structure and scaling its cell"}, "ground_state": {"method": "r²SCAN", "program": "dft", "energy_above_hull_meV_per_atom": 59, "magnetic_order": "none"}, "notes_on_the_results": {"notes": ["The plasma frequency is 5.57 eV in the ab plane and 5.73 along c, with a root mean square of 5.63. On their own k-mesh, these sums have 0.81 states per eV and atom at the Fermi level.", "The resistivity times λ is 8.34 × 10⁻¹⁶ Ω m² in the ab plane and 8.29 along c, with a harmonic mean of 8.33."]}, "run_times": {"this_property": ["r²SCAN single point with band energies, 2 runs (8 atoms, 288 k-points): 14 s (bands at 70 k-points) and 22 s (bands at 156 k-points) on 4 vCPUs (AMD EPYC).", "r²SCAN single point with band energies, 5 runs (8 atoms, 288 k-points): from 11 s (bands at 360 k-points) to 17 s (bands at 900 k-points) on 16 vCPUs (AMD EPYC), summing to 67 s.", "BoltzTraP2, band interpolation and Boltzmann transport, 4 runs (8 atoms): from 7 s (10 bands, 70 irreducible k-points) to 12 s (9 bands, 900 irreducible k-points) on 4 vCPUs (AMD EPYC), summing to 35 s.", "Together these used 23 vCPU-minutes."]}}